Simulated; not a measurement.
{"subject": "Segregation of In to the Σ9 (221)[1-10] symmetric tilt boundary of Mo (bcc)", "series": ["Guests at the Σ9 (221)[1-10] symmetric tilt boundary of Mo (bcc), in which the guest changes", "In at the grain boundaries of Mo (bcc), in which the boundary changes", "In at the Σ9 (221)[1-10] symmetric tilt boundary of bcc metals, in which the host changes"], "method": "Plane-wave PAW r²SCAN, at a cutoff of 450 eV, with no spin–orbit coupling, zero-point energy or entropy. The periodic cell has 144 sites and one guest for every 0.89 nm² of the boundary, 9.5 Å from its images. Its size is fixed, and its second boundary, whose atoms are held, is 12.9 Å away. The learned potential PET-MAD proposed forms at the boundary from 30 starts. r²SCAN relaxed 7 of those forms, mostly the likeliest to be lowest. The perfect crystal, in a cell of 128 sites, was searched likewise. The starts had the guest both on sites and in holes, and an atom that it replaces goes to the perfect crystal. A guest beside a vacancy wasn't tried, and a large one may lie lower there. Relaxations ran to 0.015 eV/Å, looser than the program's default, on 4 k-points with a Gaussian smearing of 0.25 eV. Each energy is a single point on 26 k-points, at a smearing of 0.15 eV, with a search for lower electronic states, extrapolated to no smearing. In those the program solves a few k-points and interpolates to the rest, which isn't its default, and the search's trials take a coarser mesh. The other cells' meshes are about as dense. The other methods are such single points on r²SCAN's lowest structures, scaled to their own volume of Mo: PBEsol (300 eV, lengths × 0.9932) and RPBE (300 eV, lengths × 1.008). Neighbours are an element's atoms up to 1.25 times as far as its nearest. A segregation energy is a form's energy less that of the guest's lowest form in the perfect crystal, so a negative one means that the boundary binds it. Whether the guest would dissolve or precipitate isn't tested.", "known_errors": "In our tests on 14 cases in metals, twice the area moved the lowest segregation energy by 0.04 eV on average (6% of the mean size, and at most 0.20 eV), and the change in the work of separation by 0.05 eV on average (5% of the mean size, and at most 0.39 eV). Harder searches on other potentials found a form over 0.05 eV lower, in the bulk or at the boundary, in none of 40 random cases, and on the faces in 1 of 40.", "lab_check": "This sort missed its lab check, of segregation energies in metals. Differences between guests' enthalpies in one metal were off by 0.43 eV, or 139% of their measured size. The median of three of our higher-energy boundaries stood for a polycrystal. Ours is the lowest site's energy at 0 K, while a measurement is made hot, and averages over many sites.", "clean_boundary": {"method": "r²SCAN", "crystal": "bcc", "sigma": 9, "disorientation_deg": 38.94, "energy_J_m2": 2.258, "excess_volume_A": 0.25, "work_of_separation_J_m2": 4.32, "roomiest_hole_radius_A": 2.11, "roomiest_hole_radius_in_the_bulk_A": 1.76, "repeat_in_coincidence_cells": 1, "found_by": "A search of 2,427 trials on interatomic potentials, ranked by the learned PET-MAD, varied the grains' slide, the boundary's number of atoms and its repeat, at the crystal's composition. r²SCAN relaxed the lowest candidates, and this is the lowest of those that ended soundly, or the simplest that ties with it. Another form lies within 3% of its energy."}, "in_the_perfect_crystal": [{"form": "in place of Mo", "r²SCAN": {"site_without_the_guest": {"neighbours": "14 Mo at a mean 2.91 Å", "Voronoi_volume_A3": 15.6}, "guest_to_neighbours_A": {"Mo": [2.8, 2.8, 2.81, 2.81, 2.81, 2.81, 2.81, 2.81, 3.13, 3.13, 3.13, 3.13, 3.13, 3.13]}, "guest_Voronoi_volume_A3": 16.5, "largest_move_of_the_host_A": 0.08, "guest_Bader_charge_e": -0.07}}], "at_the_boundary": [{"form": "in place of Mo, 1.0 Å from the plane (the roomiest site)", "such_places_per_nm2": 3.36, "r²SCAN": {"site_without_the_guest": {"neighbours": "13 Mo at a mean 3.01 Å", "Voronoi_volume_A3": 18.6}, "guest_off_that_site_A": 0.37, "guest_to_neighbours_A": {"Mo": [2.84, 2.84, 2.91, 2.91, 2.92, 2.92, 3.08, 3.19, 3.21, 3.28, 3.3, 3.39, 3.43]}, "guest_Voronoi_volume_A3": 19.9, "largest_move_of_the_host_A": 0.13, "guest_Bader_charge_e": 0.13, "segregation_energy_eV": -1.26}}, {"form": "in place of Mo, 0.8 Å from the plane", "such_places_per_nm2": 3.36, "r²SCAN": {"site_without_the_guest": {"neighbours": "11 Mo at a mean 2.83 Å", "Voronoi_volume_A3": 16.2}, "guest_to_neighbours_A": {"Mo": [2.64, 2.67, 2.76, 2.86, 2.88, 2.88, 2.92, 3.02, 3.02, 3.08, 3.08]}, "guest_Voronoi_volume_A3": 17.7, "largest_move_of_the_host_A": 0.16, "guest_Bader_charge_e": -0.29, "segregation_energy_eV": -0.65}}, {"form": "in place of Mo, 2.3 Å from the plane", "such_places_per_nm2": 3.36, "r²SCAN": {"site_without_the_guest": {"neighbours": "13 Mo at a mean 2.91 Å", "Voronoi_volume_A3": 16.4}, "guest_to_neighbours_A": {"Mo": [2.8, 2.8, 2.81, 2.84, 2.86, 2.86, 2.88, 2.88, 2.92, 3.1, 3.22, 3.24, 3.24, 3.24]}, "guest_Voronoi_volume_A3": 17.3, "largest_move_of_the_host_A": 0.11, "guest_Bader_charge_e": -0.01, "segregation_energy_eV": -0.64}}, {"form": "in place of Mo, 1.1 Å from the plane", "such_places_per_nm2": 3.36, "r²SCAN": {"site_without_the_guest": {"neighbours": "12 Mo at a mean 2.92 Å", "Voronoi_volume_A3": 17.2}, "guest_to_neighbours_A": {"Mo": [2.8, 2.8, 2.86, 2.86, 2.86, 2.92, 2.92, 2.94, 3.01, 3.23, 3.27, 3.29, 3.29, 3.33]}, "guest_Voronoi_volume_A3": 18.2, "largest_move_of_the_host_A": 0.12, "guest_Bader_charge_e": -0.01, "segregation_energy_eV": -0.58}}, {"form": "in place of Mo, 0.5 Å from the plane (the tightest site)", "such_places_per_nm2": 3.36, "r²SCAN": {"site_without_the_guest": {"neighbours": "10 Mo at a mean 2.74 Å", "Voronoi_volume_A3": 14.9}, "guest_to_neighbours_A": {"Mo": [2.55, 2.59, 2.68, 2.8, 2.8, 2.82, 2.92, 2.92, 2.94, 2.94, 3.1]}, "guest_Voronoi_volume_A3": 16.1, "largest_move_of_the_host_A": 0.19, "guest_Bader_charge_e": -0.34, "segregation_energy_eV": -0.28}}, {"form": "in place of Mo, 2.7 Å from the plane", "such_places_per_nm2": 3.36, "r²SCAN": {"site_without_the_guest": {"neighbours": "13 Mo at a mean 2.90 Å", "Voronoi_volume_A3": 16.6}, "guest_off_that_site_A": 0.43, "guest_to_neighbours_A": {"Mo": [2.85, 2.85, 2.87, 2.87, 2.91, 2.91, 2.96, 3.0, 3.05, 3.12, 3.3, 3.39, 3.39, 3.52]}, "guest_Voronoi_volume_A3": 19.1, "largest_move_of_the_host_A": 0.62, "guest_Bader_charge_e": 0.09, "segregation_energy_eV": -0.18}}], "lowest_form": {"segregation_energy_eV": {"r²SCAN": -1.26, "PBEsol": -1.21, "RPBE": -1.27}, "agreement": "The methods agree on the sign. In r²SCAN, PBEsol and RPBE the boundary binds the guest. They span 0.06 eV, or 5% of the largest."}, "cohesion": {"method": "The cell is parted at the weakest cut that was found for the clean boundary (others may be as weak) by 13 Å of vacuum, with a dipole correction, and relaxed. The change in the work of separation is the guest's energy on the faces less that in its lowest form at the boundary (Rice and Wang's measure), so a positive one strengthens it and a negative one embrittles it. This is ideal brittle parting, with no plasticity, and it matters only as far as the guest gathers there. r²SCAN relaxed 3 of the potential's forms on the faces. Some places that would also draw an added Mo atom out of the perfect crystal aren't counted for an added guest.", "lab_check": "This sort passed its lab check, of the sign of a guest's effect on cohesion in metals. Most of those measurements are loose, and the size of the change is unchecked.", "with_the_guest_in_its_lowest_form_on_or_just_under_either_face": {"form": "in place of Mo, 0.4 Å beyond the outermost plane of a face", "r²SCAN": {"site_without_the_guest": {"neighbours": "6 Mo at a mean 2.74 Å"}, "guest_off_that_site_A": 0.38, "guest_to_neighbours_A": {"Mo": [2.88, 2.91, 2.92, 2.92, 3.17, 3.17, 3.18]}, "largest_move_of_the_host_A": 0.14, "guest_Bader_charge_e": -0.09, "change_in_work_function_eV": 0.14, "segregation_energy_eV": -2.62}, "change_in_work_of_separation_eV_per_guest": {"r²SCAN": -1.36, "PBEsol": -1.46, "RPBE": -1.34}, "at_this_coverage": {"r²SCAN": {"J_m2": -0.24, "percent_of_the_clean_work": -5.6}}, "agreement": "The methods agree on the sign. In r²SCAN, PBEsol and RPBE it lowers the work of separation of the boundary. They span 0.12 eV, or 8% of the largest."}, "with_the_guest_left_where_that_cut_finds_it": {"form": "in place of Mo, 0.3 Å beneath the outermost plane of a face", "r²SCAN": {"site_without_the_guest": {"neighbours": "10 Mo at a mean 2.84 Å"}, "guest_off_that_site_A": 0.7, "guest_to_neighbours_A": {"Mo": [2.87, 2.87, 2.9, 2.9, 3.03, 3.09, 3.2, 3.23]}, "largest_move_of_the_host_A": 0.13, "guest_Bader_charge_e": -0.06, "change_in_work_function_eV": 0.0, "segregation_energy_eV": -2.22}, "change_in_work_of_separation_eV_per_guest": {"r²SCAN": -0.96, "PBEsol": -1.02, "RPBE": -0.96}, "at_this_coverage": {"r²SCAN": {"J_m2": -0.17, "percent_of_the_clean_work": -4.0}}, "agreement": "The methods agree on the sign. In r²SCAN, PBEsol and RPBE it lowers the work of this parting, which isn't the easiest. They span 0.06 eV, or 6% of the largest."}}, "structure": {"about": "The lowest form at the boundary, relaxed in r²SCAN, in Å, from the guest outwards. The boundary is normal to z.", "cell": [[6.684, 6.684, 0.0], [-6.684, 6.684, 0.0], [0.0, 0.0, 25.712]], "atoms": "In 0.00 0.00 0.00; Mo 2.31 -1.65 -0.07; Mo -2.32 -1.65 -0.07; Mo -2.28 1.33 1.23; Mo 2.28 1.33 1.23; Mo 2.27 1.18 -1.40; Mo -2.27 1.18 -1.41; Mo 0.00 -3.08 -0.07; Mo 0.00 -2.26 2.25; Mo 0.00 2.66 -1.78; Mo 0.00 0.66 3.22; Mo 0.00 2.83 1.69; Mo 0.00 0.49 -3.35; Mo 0.00 -2.44 -2.41; Mo -2.23 -0.83 2.67; Mo 2.23 -0.83 2.67; Mo 2.23 -1.00 -2.83; Mo -2.23 -1.00 -2.83; Mo 2.19 3.57 -0.08; Mo -2.19 3.58 -0.08; Mo 4.48 -0.08 0.40; Mo -4.48 -0.08 0.40; Mo -2.23 -3.83 1.68; Mo 2.23 -3.83 1.68; Mo 2.24 2.13 3.78; Mo -2.24 2.13 3.78; Mo -2.24 1.96 -3.89; Mo 2.24 1.96 -3.89; Mo -2.23 -4.03 -1.74; Mo 2.23 -4.03 -1.74; Mo 0.00 -1.56 4.80; Mo 0.00 5.11 -0.06; Mo 0.00 -1.75 -4.94; Mo -2.23 4.26 -2.41; Mo 2.23 4.26 -2.41; Mo 2.21 4.41 2.24; Mo -2.21 4.41 2.24; Mo 0.00 -5.35 1.19; Mo -4.47 0.66 3.22; Mo 4.47 0.66 3.22; Mo -4.46 0.49 -3.33; Mo 4.46 0.49 -3.33; Mo 0.00 3.45 -4.40; Mo 0.00 3.64 4.28; Mo 0.00 -5.51 -1.39; Mo 2.24 -3.05 4.28; Mo -2.24 -3.05 4.28; Mo 2.23 -0.07 5.33; Mo -2.23 -0.07 5.33; Mo 0.00 -4.54 3.76; Mo 2.23 -3.24 -4.40; Mo -2.23 -3.24 -4.40; Mo 2.23 -0.27 -5.46; Mo -2.23 -0.27 -5.46; Mo 0.00 1.41 5.83; Mo 0.00 1.22 -5.96; Mo 0.00 -4.72 -3.88; Mo 0.00 5.69 -2.82; Mo 0.00 5.86 2.67; Mo 4.45 -1.56 4.79; Mo -4.46 -1.56 4.79; Mo -4.46 -1.75 -4.93; Mo 4.46 -1.75 -4.93; Mo 2.23 2.90 6.38; Mo -2.23 2.90 6.38; Mo 2.23 2.70 -6.50; Mo -2.23 2.70 -6.50; Mo 0.00 -3.78 6.38; Mo 0.00 -0.80 7.42; Mo 4.46 1.41 5.85; Mo -4.46 1.41 5.84; Mo -4.46 1.22 -5.97; Mo 4.46 1.22 -5.97; Mo 2.23 -2.29 6.90; Mo -2.23 -2.29 6.90; Mo 0.00 -1.01 -7.55; Mo 0.00 -3.98 -6.50; Mo -2.23 -2.49 -7.03; Mo 2.23 -2.49 -7.03; Mo 0.00 4.39 6.90; Mo 0.00 4.19 -7.03; Mo 2.23 0.68 7.93; Mo -2.23 0.68 7.93; Mo 2.23 0.47 -8.07; Mo -2.23 0.47 -8.07; Mo 0.00 6.41 -5.46; Mo 0.00 6.61 5.33; Mo 4.45 -0.80 7.42; Mo -4.45 -0.80 7.42; Mo 0.00 2.18 8.48; Mo 0.00 1.96 -8.59; Mo -4.46 -1.01 -7.55; Mo 4.46 -1.01 -7.55; Mo 0.00 -3.03 8.99; Mo 0.00 -3.22 -9.10; Mo -4.46 2.18 8.48; Mo 4.46 2.18 8.48; Mo -4.46 1.96 -8.59; Mo 4.46 1.96 -8.59; Mo 2.23 -1.54 9.56; Mo -2.23 -1.54 9.56; Mo 0.00 -6.01 7.94; Mo 2.23 3.66 8.99; Mo -2.23 3.66 8.99; Mo 2.23 3.46 -9.10; Mo -2.23 3.46 -9.10; Mo 0.00 -0.06 10.04; Mo -2.23 -1.75 -9.66; Mo 2.23 -1.75 -9.66; Mo 0.00 -6.21 -8.08; Mo 0.00 -0.27 -10.22; Mo -2.23 1.37 10.45; Mo 2.23 1.37 10.45; Mo 0.00 4.93 -9.66; Mo 0.00 5.14 9.56; Mo -2.23 1.17 -10.63; Mo 2.23 1.17 -10.63; Mo 4.45 -0.06 10.04; Mo -4.46 -0.06 10.04; Mo -4.46 -0.28 -10.22; Mo 4.46 -0.27 -10.22; Mo 0.00 2.74 -11.19; Mo 0.00 2.99 11.16; Mo 0.00 -2.22 11.46; Mo 0.00 -5.31 10.45; Mo 0.00 -2.44 -11.68; Mo -2.23 -3.69 11.16; Mo 2.23 -3.69 11.16; Mo 0.00 -5.51 -10.63; Mo -2.23 -3.95 -11.19; Mo 2.23 -3.95 -11.19; Mo -4.46 -2.22 11.46; Mo 4.46 -2.22 11.46; Mo -2.23 4.24 -11.68; Mo 2.23 4.24 -11.68; Mo -2.23 -1.03 -12.49; Mo 2.23 -1.03 -12.49; Mo 0.00 0.48 12.80; Mo -2.23 1.99 12.78; Mo 2.23 1.99 12.78; Mo -4.46 0.48 12.80; Mo 4.46 0.48 12.80; Mo 0.00 -4.69 12.78; Mo 0.00 5.65 -12.49"}, "run_times": ["relaxations with the learned potential PET-MAD, which propose the guest's sites, 3 runs (128 to 144 atoms): 93 to 138 s each on 16 vCPUs (AMD EPYC, Intel Xeon).", "r²SCAN relaxation, 15 runs (128 to 145 atoms): 177 to 1,259 s each on 8 vCPUs (AMD EPYC, Intel Xeon).", "r²SCAN single point, with a search for lower electronic states, in the DFT code, 6 runs (128 to 144 atoms): 340 to 2,334 s each on 16 vCPUs (AMD EPYC, Intel Xeon).", "r²SCAN single point, with a search for lower electronic states, in the DFT code, 2 runs (128 to 144 atoms): 39 to 61 s each on one H200.", "PBEsol stresses of the perfect crystal, for its lattice, in the DFT code (1 atoms): 5 s on 16 vCPUs (AMD EPYC).", "PBEsol single point, with a search for lower electronic states, in the DFT code, 2 runs (128 atoms): 144 to 179 s each on 16 vCPUs (AMD EPYC).", "RPBE stresses of the perfect crystal, for its lattice, in the DFT code (1 atoms): 4 s on 16 vCPUs (AMD EPYC).", "RPBE single point, with a search for lower electronic states, in the DFT code, 2 runs (128 atoms): 100 to 115 s each on 16 vCPUs (AMD EPYC).", "r²SCAN single point, with a search for lower electronic states, in the DFT code, 4 runs (144 atoms): 45 to 72 s each on one H100.", "PBEsol single point, with a search for lower electronic states, in the DFT code, 3 runs (144 atoms): 23 to 35 s each on one H100.", "PBEsol single point, with a search for lower electronic states, in the DFT code, 2 runs (144 atoms): 23 to 28 s each on one H200.", "RPBE single point, with a search for lower electronic states, in the DFT code, 3 runs (144 atoms): 22 to 51 s each on one H100.", "RPBE single point, with a search for lower electronic states, in the DFT code, 2 runs (144 atoms): 20 to 29 s each on one H200.", "r²SCAN relaxation, in which at least one calculation stopped for want of memory: 480 s on 8 vCPUs (AMD EPYC).", "r²SCAN relaxation (144 atoms): 19 s on one H200.", "r²SCAN relaxation, 4 runs (144 atoms): 17 to 28 s each on one H100."]}